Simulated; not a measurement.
{"property": "segregation of a dopant, solute or vacancy to a planar fault", "host": "IrAl", "host_structure": "B2", "fault": "antiphase boundary on (1 1 0), with a shift of 1/2[1 -1 1]", "guest": "a vacancy of Ir", "series": ["Guests on sites of Ir at the antiphase boundary on (1 1 0), with a shift of 1/2[1 -1 1] in B2 IrAl"], "definition": "A segregation energy is that of the cell with the guest at a site, less that with it at the reference, 11.7 Å from the fault's middle. A negative one means that the fault binds the guest. As the clean fault relaxed, its two sides moved 0.7 Å sideways from the ideal structure's.", "method": "r²SCAN, with plane waves and PAW, in a fixed periodic cell of 132 sites, in which the faults lie 23 Å apart and the guest 8.5 Å from its images. The learned potential PET-MAD, which knows no charge, relaxed 15 starts, with the guest or its neighbours pushed off each site. r²SCAN relaxed every atom, from each ideal site, keeping each start's symmetry. The plane waves faded out smoothly about a cutoff of 570 eV, with Gaussian smearing of 0.2 eV, and energies are taken to zero width. It was relaxed on 3×3×1 k-points, and its energy is on 9×8×2. The DFT code's search for lower electronic states ran on each final structure, on the coarser mesh, and included magnetic ones. PBEsol and RPBE repeated the main sites as single points on r²SCAN's structures, at 330 and 330 eV. The structures were scaled by 0.999 for PBEsol and 1.013 for RPBE, which brings the pure host to that functional's own volume. There is no spin–orbit coupling, and no vibration or temperature. Neighbours are listed out to 3.16 Å, or to 1.22 times the nearest one's distance if that is more.", "known_errors": "These segregation energies haven't been checked against measurements. Wider or longer cells, or denser k-meshes, moved the energies of ten substitutional solutes in nonmagnetic elemental metals by 0.005 eV (5%) on average, and at most by 0.02. Larger cells weren't tried in compounds. A search with three times the starts and no symmetry changed one of 13 cases drawn at random, none of them an interstitial, by over 0.01 eV. That was Ni in TiN, by 0.06, which can leave its site in several directions. A metal's expansion is an estimate, corrected by the finer mesh's stress and a guessed stiffness, and can differ by 0.05 Å from its relaxed structure's.", "doubts": ["Some of these results are doubtful; see the notes after them."], "segregation_energy_on_the_site_nearest_the_fault's_middle_eV": {"r2SCAN": 0.525, "PBEsol": 0.526, "RPBE": 0.51}, "agreement": "The methods agree on the sign. They span 0.016, or 3% of their mean size.", "sites": [{"height_ang": 1.15, "segregation_energy_eV": {"r2SCAN": 0.525, "PBEsol": 0.526, "RPBE": 0.51}, "r2SCAN": {"without_the_guest": {"neighbours_ang": "2 Al at 2.535, 1 Al at 2.554, 2 Al at 2.563, 2 Al at 2.625, 1 Ir at 2.917, 4 Ir at 2.994, 1 Ir at 3.076", "bader_charge_e": -2.39}, "neighbours_ang": "2 Al at 2.403, 2 Al at 2.558, 2 Al at 2.595, 1 Al at 2.617, 1 Ir at 2.878, 2 Ir at 2.972, 2 Ir at 3.023, 1 Ir at 3.036", "segregation_on_the_coarser_mesh_eV": 0.316}}, {"height_ang": 3.26, "segregation_energy_eV": {"r2SCAN": 0.914, "PBEsol": 0.866, "RPBE": 0.821}, "r2SCAN": {"without_the_guest": {"neighbours_ang": "2 Al at 2.547, 2 Al at 2.590, 2 Al at 2.597, 2 Al at 2.670, 1 Ir at 2.917, 1 Ir at 2.967, 3 Ir at 2.994, 1 Ir at 3.076", "bader_charge_e": -2.28}, "neighbours_ang": "2 Al at 2.420, 2 Al at 2.506, 2 Al at 2.516, 2 Al at 2.600, 1 Ir at 2.968, 1 Ir at 2.973, 2 Ir at 2.988, 1 Ir at 3.001, 1 Ir at 3.076", "segregation_on_the_coarser_mesh_eV": 0.696}}, {"height_ang": 5.36, "segregation_energy_eV": {"r2SCAN": 0.61}, "r2SCAN": {"without_the_guest": {"neighbours_ang": "2 Al at 2.567, 4 Al at 2.593, 2 Al at 2.641, 1 Ir at 2.967, 1 Ir at 2.980, 4 Ir at 2.994", "bader_charge_e": -2.27}, "neighbours_ang": "2 Al at 2.428, 2 Al at 2.474, 2 Al at 2.482, 2 Al at 2.529, 2 Ir at 2.994, 1 Ir at 3.000, 2 Ir at 3.015, 1 Ir at 3.021", "segregation_on_the_coarser_mesh_eV": 0.474}}, {"height_ang": 9.58, "segregation_energy_eV": {"r2SCAN": 0.069}, "r2SCAN": {"without_the_guest": {"neighbours_ang": "4 Al at 2.590, 2 Al at 2.593, 2 Al at 2.604, 2 Ir at 2.986, 4 Ir at 2.993", "bader_charge_e": -2.31}, "neighbours_ang": "2 Al at 2.442, 6 Al at 2.466, 2 Ir at 2.996, 2 Ir at 3.016, 2 Ir at 3.021", "segregation_on_the_coarser_mesh_eV": 0.06}}, {"height_ang": 11.69, "role": "the reference", "stands_at_eV": 0.0, "r2SCAN": {"without_the_guest": {"neighbours_ang": "8 Al at 2.594, 2 Ir at 2.987, 4 Ir at 2.993", "bader_charge_e": -2.31}, "neighbours_ang": "4 Al at 2.451, 4 Al at 2.466, 2 Ir at 2.996, 4 Ir at 3.019"}}], "relaxation_volume_at_the_reference_from_the_cell's_pressure_r2SCAN_ang3": -5.4, "clean_fault_r2SCAN": {"energy_mJ_per_m2": 576, "expansion_along_the_normal_ang": 0.19, "volume_for_each_site_ang3": 13.52}, "perfect_crystal_r2SCAN": {"space_group": "Pm-3m (221)", "unstrained_cell_to_which_the_indices_refer": {"a_ang": 2.994, "b_ang": 2.994, "c_ang": 2.994, "alpha": 90.0, "beta": 90.0, "gamma": 90.0}, "bulk_modulus_at_fixed_shape_and_sites_GPa": 250}, "structures_r2SCAN": {"about": "The atoms are those nearest the guest, in Å from it, with z along the fault's normal.", "cell_ang": [[0.0, 8.467, 0.0], [-8.981, 0.0, 0.0], [-1.497, 0.723, 23.471]], "at_a_height_of_1.15_ang": ["Al -1.436 -0.102 1.923", "Al 1.439 -0.102 1.923", "Al -1.525 2.052 -0.039", "Al 1.527 2.053 -0.038", "Al -1.496 -2.116 -0.082", "Al 1.500 -2.117 -0.083", "Al -0.001 1.070 -2.388", "Ir 0.002 1.998 2.072", "Ir -1.524 -0.983 -2.355", "Ir 1.523 -0.984 -2.355", "Ir -3.022 -0.003 -0.014", "Ir 3.025 -0.003 -0.017", "Ir 0.002 -2.201 2.090", "Al -0.002 -3.060 -2.273", "Al 3.004 1.133 -2.279", "Al -3.008 1.133 -2.278", "Ir -2.991 1.998 2.115", "Ir 2.993 1.998 2.115", "Ir 0.001 -0.126 4.189", "Ir 1.457 3.170 -2.337", "Ir -1.461 3.170 -2.337", "Ir 0.002 -4.216 -0.012", "Ir -2.987 -2.220 2.111", "Ir 2.990 -2.220 2.111", "Al -0.001 -0.919 -4.408"], "at_the_reference": ["Al -1.415 0.001 2.000", "Al 1.415 -0.001 -2.000", "Al -1.415 -0.001 -2.001", "Al 1.415 0.001 2.001", "Al -1.417 2.018 0.000", "Al -1.417 -2.019 0.000", "Al 1.417 2.019 0.000", "Al 1.417 -2.018 0.000", "Ir 2.996 0.000 0.000", "Ir -2.996 0.000 0.000", "Ir 0.000 2.137 -2.132", "Ir 0.000 -2.137 2.132", "Ir -0.001 -2.140 -2.131", "Ir 0.001 2.140 2.131", "Ir 0.000 0.001 -4.208", "Ir 0.000 -0.001 4.208", "Ir -2.987 -2.115 2.105", "Ir 2.987 2.115 -2.105", "Ir -2.988 2.116 -2.106", "Ir 2.988 -2.116 2.106", "Ir -2.988 2.118 2.106", "Ir 2.988 -2.118 -2.106", "Ir 2.989 2.118 2.106", "Ir -2.989 -2.118 -2.106", "Ir 0.000 -4.234 0.000"]}, "notes_on_the_results": {"doubts": ["The two farthest sites differ by 0.069 eV, or 8% of the largest energy near the fault, so the reference is that uncertain."]}, "run_times": ["r²SCAN relaxation of the perfect crystal, in the DFT code (2 atoms): 17 s on 8 vCPUs (AMD EPYC).", "a search of a boundary's structures on the learned potential PET-MAD (22 atoms): 32 s on 16 vCPUs (AMD EPYC).", "r²SCAN relaxation of a fault, with single points of it and of the perfect crystal, in the DFT code (22 atoms): 722 s on 16 vCPUs (AMD EPYC).", "a search of a guest's sites and forms on the learned potential PET-MAD (132 atoms): 28 s on 16 vCPUs (Intel Xeon).", "r²SCAN runs of the wide cell without a guest, in the DFT code, 2 runs (132 atoms): 463 to 1,190 s each on 16 vCPUs (AMD EPYC 9755, Intel Xeon).", "r²SCAN relaxation and single point of a guest at one site, in the DFT code, 4 runs (131 atoms): 1,410 to 1,679 s each on 32 vCPUs (AMD EPYC 9755).", "r²SCAN relaxation and single point of a guest at one site, in the DFT code (131 atoms): 2,199 s on 16 vCPUs (Intel Xeon 6975P-C).", "PBEsol search for the perfect crystal's volume, in the DFT code (2 atoms): 5 s on 8 vCPUs (AMD EPYC).", "PBEsol single points on r²SCAN's structures, in the DFT code, 3 runs (131 atoms): 491 to 666 s each on 16 vCPUs (Intel Xeon 6975P-C).", "RPBE search for the perfect crystal's volume, in the DFT code (2 atoms): 6 s on 8 vCPUs (AMD EPYC).", "RPBE single points on r²SCAN's structures, in the DFT code, 3 runs (131 atoms): 453 to 1,367 s each on 16 vCPUs (AMD EPYC, Intel Xeon)."]}